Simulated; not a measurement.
{"formula": "Ca2Ag2Si", "space_group": "C2/c", "property": "plasma frequency and Fermi velocity", "method": {"name": "r²SCAN", "program": "The DFT code and BoltzTraP2 26.3.1", "known_error": "In our tests on 28 metals, its plasma frequencies missed the measured ones by 13% in the median and were mostly too high, most of all in the magnets Fe and FeSn, at 1.7 and 2.6 times the measured."}, "notes": ["BoltzTraP2 interpolated the bands from 2076 irreducible k-points. The sums over the Fermi surface are at 300 K, without spin–orbit coupling. The plasma frequency is Drude's, unscreened. All electrons are taken to have one mean free path λ, which isn't calculated. Correlations that make electrons heavier are left out."], "values": {"plasma_frequency_eV": 2.03, "rms_fermi_velocity_1e5_m_per_s": 3.73, "resistivity_times_mean_free_path_1e-16_ohm_m2": 47.9, "lowest_plasma_frequency_eV": 1.67, "highest_plasma_frequency_eV": 2.42, "resistivity_times_mean_free_path_along_best_axis_1e-16_ohm_m2": 38.8, "resistivity_times_mean_free_path_along_worst_axis_1e-16_ohm_m2": 62.0}, "structure": {"cell": {"a": 9.894, "b": 5.817, "c": 8.082, "beta": 105.85}, "sites": [["Ca", "8f", 0.1542, 0.1264, 0.151], ["Ag", "8f", 0.1258, 0.3759, 0.4913], ["Si", "4e", 0, 0.6836, 0.25]], "relaxed_in": "r²SCAN", "starting_structure": "a guess, made by putting other elements into a known structure and scaling its cell"}, "ground_state": {"method": "r²SCAN", "program": "dft", "energy_above_hull_meV_per_atom": 63, "magnetic_order": "none"}, "notes_on_the_results": {"notes": ["The plasma frequency is 2.42 eV at 16° from [10−1], 1.95 along b and 1.67 at 4° from [101], with a root mean square of 2.03. On their own k-mesh, these sums have 0.25 states per eV and atom at the Fermi level.", "The resistivity times λ is 38.8 × 10⁻¹⁶ Ω m² at 11° from [10−1], 48.3 along b and 62.0 along [101], with a harmonic mean of 47.9."]}, "run_times": {"this_property": ["r²SCAN single point with band energies, 7 runs (10 atoms, 200 k-points): from 11 s (bands at 93 k-points) to 51 s (bands at 2,076 k-points) on 16 vCPUs (AMD EPYC), summing to 2.8 min.", "BoltzTraP2, band interpolation and Boltzmann transport, 4 runs (10 atoms, 4 bands): from 3 s (93 irreducible k-points) to 21 s (2,076 irreducible k-points) on 4 vCPUs (AMD EPYC), summing to 31 s.", "Together these used 47 vCPU-minutes."]}}